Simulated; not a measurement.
{"reaction": "PtCl2(CO)2 + GeH4 → PtH(GeH3)Cl2(CO)2", "what": "Oxidative addition in the gas: the metal inserts into the Ge–H bond of GeH4.", "about": "One reaction of two uncharged molecules in the gas. The first is a precursor for atomic layer or chemical vapour deposition, a fragment of one or the product of its earlier exchanges, and the other a co-reactant, etchant, by-product or radical that it may meet. Such reactions run where doses overlap, and are only analogues of those on a surface. The reaction was listed by rule, so the same pair may react faster in another way, and its molecules may never have been made. Each is taken as a monomer, though some, such as BH3 and many of Al's, dimerise. Formulas show which atoms are joined, and no multiple bonds.", "method": {"program": "PySCF 2.15.1, in Gaussian basis sets with density fitting. Elements beyond Kr have scalar-relativistic core potentials, and lighter ones no relativity.", "search": "The learned potential OrbMol-v2 searched each molecule's shapes, conformers and spins. It sought the path from random guesses with the bonds half made, and by drawing the free molecules together, and followed each saddle down on both sides. Isomers of one complex are taken to interconvert freely.", "structures": "The lowest few forms of each molecule and the lowest path's saddles were relaxed in ωB97X-D3(BJ), in def2-TZVP with def2-SVP on C and H. So were that path's intermediates, and the reactants' complex and the deepest one where the potential binds them by over 34 kJ/mol, in one whole spin. That functional also gave the harmonic vibrations (by finite differences), the dipoles, the Mayer bond orders and the Hirshfeld charges, whose free atoms are spherical, spin-restricted Hartree–Fock ones.", "energies": "Single points on those structures in def2-TZVPD, with no counterpoise correction. ωB97M-V is the main method, and each molecule has the spin that is lowest in it. Open shells are unrestricted, and so is a singlet saddle, pair's complex or molecule with a partly filled d shell, where ωB97X-D3(BJ) finds that lower. Those states were tested for stability only in that functional, from which the others start. The d⁰ molecules of Cr, Ru and Os were tested too, unless a doubt says otherwise, but are taken as open shells only where all four functionals prefer that by 8 kJ/mol or more, since exact exchange favours it. Other singlet molecules are restricted and untested. r²SCAN has no exact exchange, and usually puts barriers too low. Spin–orbit coupling is left out, but for the levels of free O, OH and halogen atoms, which are from separate first-order PBE0 runs in our DFT code.", "CCSD(T)": "On restricted Hartree–Fock orbitals with a frozen core, in def2-TZVPP, plus MP2's change on going to def2-QZVPP. It isn't extrapolated to a complete basis. Transition metals' outer s and p shells, and the d shells of Ga to Br and In to I, are correlated in these valence bases with no counterpoise correction, which overbinds their saddles and complexes (by up to 26 kJ/mol, or 39%, in a few tests in MP2).", "thermal_terms": "Ideal gases at 1 bar, of rigid rotors with unscaled harmonic vibrations, each in one conformer. The entropy of modes under about 100 cm⁻¹ is damped by Grimme's formula. All the methods share these terms.", "rates": "Transition-state theory from the free reactants over each saddle, with Eckart's tunnelling. That is in series with their meeting, as hard spheres 5 Å across, and with the products' parting, by detailed balance with such a meeting (or for a single product, with its falling apart at kT/h). They're forward rates, in the limit of high pressure, with any complex in a steady state. An error of 10 kJ/mol changes one eightfold at 300 °C. The shared entropies' error can be tenfold too, and isn't in the spread."}, "known_errors": ["Against measurements on small molecules, ωB97M-V missed three of our five marks. Its reaction enthalpies are off by 7 kJ/mol on average (8%) in 27 cases with no transition metal, which passed, and by 20 (24%) in 14 with one, which missed. Its 16 rates of abstraction are off threefold on average, which passed. Its 12 other rates are off twentyfold, and their changes between like cases by 106%, which missed. The worst are its only two of transition metals: Ti(NMe2)4 with NH3 is ten million times too slow, for no known reason, and Fe(CO)4 with H2, which changes spin, 20,000 times too fast. Its 20 activation energies are off by 7 kJ/mol (42%), which missed. In that order CCSD(T), which lacks that Ti case, is off by 6%, 16%, elevenfold, eightfold and 21%. Four more cases have no calculated rate. Nearly all the rates are of silanes and germanes, and none is of Mo, W, Ru, Rh or Ir, nor of an exchange between centres, a silylation, an addition to an oxo or a transfer of O.", "In 47 random cases with a rate, most of them small, a separate search from other random starts gave one over ten times higher in 1 (2%), by 300,000 times, and over ten times lower in 2.", "DFT refines only the potential's lowest saddle for a stage, unless that fails. "], "molecules": {"PtCl2(CO)2": {"spin": "singlet", "charges_e": ["Pt +0.33"], "dipole_D": 5.68, "symmetry_number": 2}, "GeH4": {"spin": "singlet", "reacting_bonds": ["Ge–H 1.53 Å, order 0.96"], "charges_e": ["Ge +0.24"], "dipole_D": 0.0, "symmetry_number": 12}, "PtH(GeH3)Cl2(CO)2": {"search": "This form is from a further search, which made its ligands change places. It's 7 kJ/mol under the first search's in ωB97M-V, from which the path was sought.", "spin": "singlet", "reacting_bonds": ["Pt–Ge 2.44 Å, order 0.70", "Pt–H 1.56 Å, order 0.78"], "charges_e": ["Pt +0.34"], "dipole_D": 5.0, "symmetry_number": 1}}, "the_parted_bond_in_the_product": "Ge–H 2.81 Å, order 0.05", "reaction_enthalpy_at_298_K_kJ_mol": {"ωB97M-V": 19.2, "PW6B95-D3(BJ)": 33.8, "PBE0-D3(BJ)": 28.6, "r²SCAN-D4": 30.6, "CCSD(T)": 14.6, "range": "19.2 kJ/mol, 76% of their mean size", "signs": "agree"}, "of_which_zero_point_kJ_mol": 6.0, "reaction_entropy_at_298_K_J_mol_K": -127.0, "ωB97M-V_reaction_free_energy_at_1_bar_kJ_mol": {"100 °C": 67.3, "200 °C": 80.8, "300 °C": 94.3, "400 °C": 107.6}, "paths": [{"whole_spin": "singlet", "tries": 192, "path": "The lowest found. A lower one may exist.", "stages": [{"saddle_between": "the reactants' complex and the product, by descents in DFT", "imaginary_mode_cm-1": "184i", "enthalpy_over_the_free_reactants_at_298_K_kJ_mol": {"ωB97M-V": 75.3, "PW6B95-D3(BJ)": 87.6, "PBE0-D3(BJ)": 83.1, "r²SCAN-D4": 91.6, "CCSD(T)": 80.1, "range": "16.3 kJ/mol, 20% of their mean size", "signs": "agree"}, "of_which_zero_point_kJ_mol": 0.6, "entropy_at_298_K_J_mol_K": -124.0, "parting": ["Ge–H 1.68 Å, order 0.66"], "forming": ["Pt–Ge 2.71 Å, order 0.29", "Pt–H 1.77 Å, order 0.27"], "charge_on_the_first_reactants_atoms_e": -0.07, "structure_Å": "Pt 0.00 0.00 0.00; C 0.47 0.41 -1.82; O 0.76 0.63 -2.89; C -1.00 1.17 1.41; O -1.55 1.84 2.14; Cl -2.00 -0.91 -0.74; Cl 2.06 0.80 0.71; Ge 0.99 -2.47 0.47; H 1.94 -2.69 1.65; H 0.09 -1.26 1.23; H 1.79 -2.36 -0.82; H -0.09 -3.56 0.36"}]}], "rates": {"°C": [100, 200, 300, 400], "log10_rate_constant_cm3_per_molecule_and_s": {"ωB97M-V": [-23.6, -21.3, -19.8, -18.7], "PW6B95-D3(BJ)": [-25.3, -22.6, -20.9, -19.7], "PBE0-D3(BJ)": [-24.7, -22.1, -20.5, -19.3], "r²SCAN-D4": [-25.8, -23.1, -21.3, -20.0], "CCSD(T)": [-24.2, -21.8, -20.2, -19.1], "range": [2.2, 1.8, 1.5, 1.3]}, "ωB97M-V_log10_chance_per_collision": [-14.0, -11.8, -10.3, -9.3], "ωB97M-V_limited_at_300_°C_by": "a saddle", "ωB97M-V_tunnelling_factor_at_the_highest_saddle": [1.0, 1.0, 1.0, 1.0]}, "doubts": ["A single product has to lose its energy in collisions, so at a reactor's low pressure the rate can be far lower, or the product may fall apart in another way."], "run_times": ["search over shapes, conformers and spins, with the learned potential OrbMol-v2, 3 runs (5 to 12 atoms): 10 to 43 s each on 4 vCPUs (AMD EPYC, Intel Xeon).", "ωB97X-D3(BJ) relaxations and vibrations, and single points in four functionals, in PySCF, 3 runs (7 to 12 atoms): 1,438 to 2,332 s each on 16 vCPUs (AMD EPYC).", "ωB97X-D3(BJ) relaxations and vibrations, and single points in four functionals, in PySCF (5 atoms): 24 s on 4 vCPUs (AMD EPYC).", "ωB97X-D3(BJ) relaxations and vibrations, and single points in four functionals, in PySCF (12 atoms): 1,457 s on 8 vCPUs (AMD EPYC).", "search for a reaction's path, with the learned potential OrbMol-v2, 2 runs (12 atoms): 176 to 448 s each on 16 vCPUs (AMD EPYC).", "ωB97X-D3(BJ) saddle search and vibrations, and single points in four functionals, in PySCF (12 atoms): 2,662 s on 8 vCPUs (AMD EPYC).", "CCSD(T) in a triple-zeta basis, and MP2 in that and a quadruple-zeta one, in PySCF, 2 runs (12 atoms): 3,597 to 3,667 s each on 32 vCPUs (AMD EPYC, Intel Xeon).", "CCSD(T) in a triple-zeta basis, and MP2 in that and a quadruple-zeta one, in PySCF (7 atoms): 822 s on 16 vCPUs (AMD EPYC).", "CCSD(T) in a triple-zeta basis, and MP2 in that and a quadruple-zeta one, in PySCF (5 atoms): 44 s on 4 vCPUs (AMD EPYC).", "search for forms with the ligands in other places, with the learned potential OrbMol-v2 (12 atoms): 31 s on 4 vCPUs (AMD EPYC)."]}